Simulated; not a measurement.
{"property": "binding of a point defect to a dislocation", "host": "Nb", "host_structure": "bcc", "dislocation": "1/2⟨111⟩ edge dislocation", "burgers_vector": "1/2⟨111⟩, 2.83 Å long", "line": "⟨112⟩", "glide_plane": "{110}", "defect": "In in place of Nb", "series": ["Substitutes for Nb, and its vacancy, at the 1/2⟨111⟩ edge dislocation in Nb, by defect", "In in place of Nb at the dislocations of Nb, by dislocation", "Substitutional In at the 1/2⟨111⟩ edge dislocation in bcc elements, by host"], "definition": "The defect's energy in the perfect crystal less that at its best place found at the core, each over the same cell without it, so that a positive value means attraction. The defect is defined by the atoms added and removed, and may take any shape.", "cell": "A periodic cell of 414 atoms, 8.0 Å long along the line, has two straight dislocations of opposite sign. Each lies 20 Å from the nearest other, and the cell was strained to cancel its mean normal stresses across the line, which leaves shear stresses of up to 0.2 GPa. One dislocation takes the defect.", "method": "Plane-wave PAW DFT in our DFT code, at 0 K, with no vibrations or spin–orbit coupling. Every run has a cutoff of 330 eV (the middle of its fade, and below the program's default for many elements) and Gaussian smearing of 0.25 eV. PBEsol relaxed the structures, at its own lattice. The values in r²SCAN and RPBE are single points on those, scaled to each one's own volume. Each supercell's energy follows our DFT code's search for lower electronic states, magnetic ones included. The reference is a perfect supercell of 216 atoms with the same length along the line. Forces are under 0.02 eV/Å, with the atoms over 11 Å across the line from the defect held, on a 1×1×2 k-mesh that is shifted by a quarter step. Half-shifted meshes of 2×2×8 and 3×3×8 in the two cells, run from the same moments with no new search, change PBEsol's binding by +0.06 eV, which is added to each method's value. They also decide between places within 0.08 eV.", "search": "At the core the learned potential PET-MAD made 47 relaxations, from unlike sites and from random leaps. DFT relaxed 5 structures: the lowest of those and some sites picked for their strain or bonding. The perfect crystal was searched likewise, with 1 in DFT.", "known_errors": "This kind of calculation narrowly missed its check against measurements. r²SCAN gave 9 of 13 bindings within a factor of 1.5 (median error 18%), while H in Al, N in Fe, O in Ta and Ag in Al were 36 to 70% too weak. Differences between like cases had 13 of 16 signs right, but a median error of 53%, where 50% was allowed. That covers only the hosts Al, Fe, Ni, Cu, Ag, Ta and W. In a test with embedded-atom potentials, this cell bound a vacancy 8% more strongly in W and 2% more strongly in Fe than a cell over twice as wide. In 5 DFT repeats, a line at least half as long again changed the binding by 0.015 eV (3%) on average. In 11 random cases, a search twice as wide and from another seed changed none by over 0.03 eV (3%). On nine bindings in Al, Cu, Mo and W, eight of them in smaller cells, r²SCAN in VASP differed by 0.012 eV (2%) on average, and by at most 0.035 eV (9%). On 27 in Al, Nb and Ta it differed by 0.029 eV (4%) on average, and most for Fe, whose moments differed too: by 0.12 eV (14%) in Ta, and by 0.23 eV in Nb, where our DFT code found no binding. In 58 tests of r²SCAN, PBEsol and RPBE on small cells, these settings gave forces within 0.5% of those at 600 eV with the default cores.", "binding_energy_eV": {"PBEsol": 0.13, "r²SCAN": 0.06, "RPBE": 0.15}, "agreement": "All find attraction. They span 0.09 eV, or 79% of their mean size.", "by_place": {"about": "PBEsol's binding at each unlike place that it relaxed, on the relaxations' mesh, plus the finer meshes' change of the best place's binding. So the other rows can be 0.1 eV off.", "columns": ["x from the core's middle (Å)", "y", "the clean site's volume (% over the crystal's)", "nearest atoms", "binding (eV)"], "rows": [[0.4, 1.8, 12.2, "14 Nb at 2.87–3.51 Å", 0.13], [-0.7, 1.8, 12.0, "14 Nb at 2.86–3.57 Å", 0.13], [13.4, 0.0, 0.1, "14 Nb at 2.91–3.28 Å", -0.04, "between the dislocations"], [-1.0, -0.7, -3.5, "12 Nb at 2.70–3.23 Å", -0.18], [-1.9, -0.7, -3.3, "12 Nb at 2.70–3.29 Å", -0.24]]}, "structures_in_PBEsol": {"about": "Of the main states. Atoms are given in Å from the guest, with z along the line, and at the core y normal to {110}. The crystal's nearest neighbours are 2.83 Å apart. A Löwdin charge depends on its basis, and suits only a comparison of the two places.", "clean_core": {"atoms_unlike_the_crystal's_by_common_neighbour_analysis_in_8.02_ang_of_line": {"other": 13}}, "at_the_core": {"ang_from_the_core's_middle": 1.9, "side": "away from the extra half-plane (stretched)", "clean_site's_Voronoi_volume_percent_over_the_crystal's": 12.2, "nearest_atoms": "14 Nb at 2.87–3.51 Å", "ang_off_its_site": 0.07, "host_atoms_that_moved_over_0.3_bonds": 0, "Lowdin_charge_e": -0.78, "moment_added_to_the_cell_muB": 0.0, "atoms": ["In 0.00 0.00 0.00", "Nb 1.03 2.30 -1.37", "Nb -1.05 2.29 1.38", "Nb 0.40 -2.51 1.40", "Nb -0.50 -2.51 -1.38", "Nb 1.16 -0.05 2.81", "Nb -1.18 -0.06 -2.80", "Nb 3.24 0.08 0.06", "Nb -3.26 0.06 -0.06", "Nb 1.98 2.22 1.36", "Nb -2.01 2.21 -1.35", "Nb 2.18 0.03 -2.58", "Nb -2.20 0.01 2.58", "Nb 2.07 -2.46 -1.20", "Nb -2.16 -2.49 1.20", "Nb 2.93 -2.38 1.46", "Nb -3.02 -2.40 -1.46"]}, "in_the_perfect_crystal": {"nearest_atoms": "14 Nb at 2.92–3.26 Å", "ang_off_its_site": 0.0, "host_atoms_that_moved_over_0.3_bonds": 0, "Lowdin_charge_e": -0.77, "moment_added_to_the_cell_muB": 0.0, "atoms": ["In 0.00 0.00 0.00", "Nb -0.97 2.39 1.37", "Nb 0.97 -2.39 -1.37", "Nb 2.92 -0.01 0.00", "Nb -2.92 0.01 0.00", "Nb 0.97 2.39 -1.37", "Nb -0.97 -2.39 1.37", "Nb -0.97 0.00 -2.76", "Nb 0.97 0.00 2.76", "Nb 1.89 0.00 -2.62", "Nb -1.89 0.00 2.62", "Nb 1.88 2.30 1.33", "Nb -1.88 -2.30 -1.33", "Nb -1.88 2.31 -1.33", "Nb 1.88 -2.30 1.33"]}}, "run_times": ["PBEsol relaxation of the host alone in the dipole's cell, with a search for lower electronic states, in our DFT code (414 atoms): 116 s on one H200.", "a search of a defect's sites and shapes, with the learned potential PET-MAD, 2 runs (216 to 414 atoms): 56 to 143 s each on 16 vCPUs (AMD EPYC).", "PBEsol relaxation of the defect in the dipole's cell, with a search for lower electronic states, in our DFT code, 5 runs (414 atoms): 80 to 83 s each on one H100.", "PBEsol single point of the host alone in the dipole's cell, on a finer mesh, in our DFT code (414 atoms): 38 s on one H200.", "PBEsol single point of the defect in the dipole's cell, on a finer mesh, in our DFT code, 2 runs (414 atoms): 35 s each on one H100.", "r²SCAN single point of the defect in the dipole's cell, with a search for lower electronic states, in our DFT code (414 atoms): 127 s on one H100.", "r²SCAN single point of the host alone in the dipole's cell, with a search for lower electronic states, in our DFT code (414 atoms): 129 s on one H200.", "RPBE single point of the defect in the dipole's cell, with a search for lower electronic states, in our DFT code (414 atoms): 70 s on one H100.", "RPBE single point of the host alone in the dipole's cell, with a search for lower electronic states, in our DFT code (414 atoms): 71 s on one H200.", "PBEsol relaxation of the host alone in the perfect supercell, with a search for lower electronic states, in our DFT code (216 atoms): 700 s on 16 vCPUs (AMD EPYC).", "PBEsol relaxation of the defect in the perfect supercell, with a search for lower electronic states, in our DFT code (216 atoms): 27 s on one H100.", "PBEsol single point of the host alone in the perfect supercell, on a finer mesh, in our DFT code (216 atoms): 21 s on one H100.", "PBEsol single point of the defect in the perfect supercell, on a finer mesh, in our DFT code (216 atoms): 21 s on one H100.", "r²SCAN single point of the defect in the perfect supercell, with a search for lower electronic states, in our DFT code (216 atoms): 41 s on one H100.", "r²SCAN single point of the host alone in the perfect supercell, with a search for lower electronic states, in our DFT code (216 atoms): 1,502 s on 16 vCPUs (AMD EPYC).", "RPBE single point of the defect in the perfect supercell, with a search for lower electronic states, in our DFT code (216 atoms): 25 s on one H100.", "RPBE single point of the host alone in the perfect supercell, with a search for lower electronic states, in our DFT code (216 atoms): 779 s on 16 vCPUs (AMD EPYC)."]}